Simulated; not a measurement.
{"property": "ideal shear strength", "host": "HfO2", "host_structure": "tetragonal", "load": "shear on (0 1 1) along [1 0 0]", "series": ["Ideal strengths of tetragonal HfO2", "The ideal strength of tetragonal crystals in shear on (0 1 1) along [1 0 0]"], "definition": "The crystal's (0 1 1) planes, whose normal is z, are sheared evenly towards [1 0 0], which is x, with its atoms and the other five stresses relaxed. The ideal strength is the first peak of the true stress against the engineering strain, along a path that keeps the cell's periodicity and the symmetry that the load leaves. It is an upper bound for a crystal with no defects, and real ones usually fail far below it.", "method": "r²SCAN, PBEsol and RPBE each relaxed the crystal and followed its own path, in VASP 6.6.1 (a patched build), in a cell of 6 atoms with 256 k-points and Gaussian smearing of 0.07 eV. All values are from plane waves to 600 eV and the PAW datasets Hf_sv_GW and O_GW_new. Stresses were corrected for the basis's Pulay stress. An optimiser of ours relaxed whatever the load's symmetry leaves free, until what was left should change the stress by about 1% or 0.02 GPa, though a point, even the peak, can be some 6% high where the crystal is about to give way. The highest point was then nudged, within that symmetry, and relaxed again more tightly. A fall of under 2% or 0.03 GPa isn't counted as a peak. The peak is the highest calculated point, so its strain can be off by half a step, and its stress can be about 2% low. HSE06 is a single point at r²SCAN's peak, on 54 k-points. Its stress is the slope of its energy along that path, with r²SCAN's change to the finer mesh added, so it only estimates its own peak. The runs had no spin. r²SCAN's path was tested near its highest stress, and further back if it was unstable there. The test took the phonons by finite displacements (Phonopy), at the 4 wavevectors of a supercell of 24 atoms with 27 k-points, and long waves in every direction from the elastic constants under that stress. It misses instabilities at other wavevectors, and any that has healed by that strain. Wavevectors are in the conventional cell's reciprocal vectors. Gaps are those on the k-mesh. There is no spin–orbit coupling, zero-point motion or temperature.", "known_errors": "On the cases calculated so far, the main method missed its check against published measurements, most of them taken from abstracts or at second hand: a crystal's lowest limit in shear differed from the stress at an indenter's first pop-in by 38% (1.9 GPa) at the median of 22 crystals, and was the higher in 12, and the order was right in 83% of the pairs whose measurements differ by over 30%. In a sample of cases, a finer k-mesh with less smearing moved most peaks by under 1%, but several metals' by up to 7%. Where a curve pauses, the mesh can also decide whether that pause counts as the first peak, and so change the value severalfold. Single points in a second code, our DFT code, on the same structures gave most peak stresses within 2%, and all over 1 GPa within 6%. Where PBEsol's peak was estimated in the same way as HSE06's, as a test, it missed that functional's own by 1% at the median, but by over 10% in a few cases.", "peak_stress_GPa": {"r2SCAN": 1.0, "PBEsol": 1.42, "RPBE": null, "HSE06": 0.73}, "agreement": "The methods span 0.69 GPa, or 66% of their mean size.", "strain_at_the_peak_percent": {"r2SCAN": 2.4, "PBEsol": 3.0, "RPBE": null}, "how_the_path_ends": {"r2SCAN": "The stress passes through a smooth peak.", "PBEsol": "The stress falls steeply or the crystal gives way between the peak and a strain of 3.5%.", "RPBE": "The crystal gave way before a strain of 0.35%, so it has no strength under this load that could be resolved."}, "earlier_instability": "In r²SCAN no tested phonon or long wave is clearly unstable at a strain of 2.4%, where the stress is 100% of its highest.", "peak_stress_over_modulus_under_this_load_r2SCAN": 0.018, "unstrained_crystal": {"space_group": "P4_2/nmc (137)", "conventional_cell_to_which_the_indices_refer": {"r2SCAN": {"a_ang": 3.572, "c_ang": 5.181}, "PBEsol": {"a_ang": 3.565, "c_ang": 5.152}, "RPBE": {"a_ang": 3.626, "c_ang": 5.326}}, "modulus_under_this_load_from_the_elastic_constants_r2SCAN_GPa": 57, "the_same_from_a_parabola_through_the_path's_first_three_points_r2SCAN_GPa": 56, "structure_r2SCAN": {"cell_ang": [[3.572, 0.0, 0.0], [0.0, 2.028, 2.941], [0.0, -4.265, 2.941]], "atoms_ang": ["Hf 0.000 0.000 0.000", "Hf 1.786 -1.119 2.941", "O 0.000 0.166 2.055", "O 0.000 -1.967 3.525", "O 1.786 -1.285 0.886", "O 1.786 -3.418 2.356"]}}, "path_r2SCAN": {"columns": ["strain_percent", "stress_GPa", "energy_meV_per_atom", "volume_change_percent", "strain_along_z_percent", "the_Hf–O_bond_that_stretches_most_ang", "gap_eV"], "rows": ["0.0 | 0.0 | 0.0 | 0.0 | 0.0 | 2.372 | 5.23", "0.7 | 0.38 | 0.1 | 0.0 | 0.0 | 2.396 | 5.23", "1.4 | 0.73 | 0.4 | 0.1 | 0.0 | 2.422 | 5.23", "1.92 | 0.9 | 0.6 | 0.2 | 0.0 | 2.447 | 5.24", "2.4 | 1.0 | 1.0 | 0.3 | -0.1 | 2.475 | 5.24", "2.7 | 0.97 | 1.2 | 0.4 | -0.1 | 2.493 | 5.24", "3.0 | 0.9 | 1.3 | 0.5 | -0.1 | 2.511 | 5.25", "3.5 | 0.39 | 1.6 | 0.8 | -0.3 | 2.564 | 5.26"]}, "tests_of_stability_r2SCAN": {"columns": ["strain_percent", "lowest_phonon", "stiffness_of_the_softest_long_wave_GPa"], "rows": ["2.4 | 1.83 THz at q = (0.5, 0.5, 0) | 4.8"]}, "path_PBEsol_strain_percent_and_stress_GPa": "0.0 0.0; 1.4 0.88; 1.92 1.15; 2.4 1.37; 3.0 1.42; 3.5 1.27", "path_RPBE_strain_percent_and_stress_GPa": "0.0 0.0; 0.35 -0.3", "at_the_highest_stress_r2SCAN": {"space_group": "P-1 (2)", "stresses_xx_yy_zz_yz_xz_xy_GPa_tension_positive": [0.0, 0.01, 0.0, 0.01, 1.0, 0.01], "bonds_in_the_cell_with_their_lengths_unstrained_and_here_ang": ["2 Hf–O: 2.37 to 2.47", "2 Hf–O: 2.06 to 2.07", "4 Hf–O: 2.06 to 2.06", "4 Hf–O: 2.37 to 2.37", "2 Hf–O: 2.06 to 2.05", "2 Hf–O: 2.37 to 2.30"], "structure": {"cell_ang": [[3.585, 0.0, 0.0], [0.016, 2.019, 2.938], [0.19, -4.277, 2.938]], "atoms_ang": ["Hf -0.050 0.004 -0.004", "Hf 1.945 -1.133 2.942", "O 0.039 0.167 2.047", "O 0.144 -1.974 3.518", "O 1.857 -1.296 0.891", "O 1.942 -3.433 2.358"]}}, "gaps_there_on_HSE06's_mesh_eV": {"HSE06": 6.3, "r2SCAN": 5.26}, "run_times": ["r²SCAN relaxation of the crystal, in VASP (6 atoms): 174 s on 16 vCPUs (AMD EPYC).", "r²SCAN relaxations along the path, in VASP (6 atoms): 880 s on 16 vCPUs (AMD EPYC).", "HSE06 single point at the peak, in VASP (6 atoms): 341 s on 32 vCPUs (AMD EPYC).", "r²SCAN single point at the peak, in VASP (6 atoms): 26 s on 16 vCPUs (AMD EPYC).", "r²SCAN phonons and stiffness of the unstrained crystal, in VASP (24 atoms): 403 s on 32 vCPUs (AMD EPYC).", "r²SCAN phonons and stiffness of the strained crystal, in VASP (24 atoms): 1,878 s on 32 vCPUs (AMD EPYC).", "PBEsol relaxation of the crystal, in VASP (6 atoms): 78 s on 16 vCPUs (AMD EPYC).", "PBEsol relaxations along the path, in VASP (6 atoms): 414 s on 16 vCPUs (Intel Xeon).", "RPBE relaxation of the crystal, in VASP (6 atoms): 86 s on 16 vCPUs (AMD EPYC).", "RPBE relaxations along the path, in VASP (6 atoms): 627 s on 16 vCPUs (AMD EPYC)."]}